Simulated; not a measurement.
{"material": "amorphous Al₅₃Si₄₇ oxynitride with 23% N", "family": "silicate, aluminate and oxynitride glasses", "design": {"Al": 53, "Mg": 0, "Sr": 0, "La": 0, "Y": 0, "Sc": 0, "Ta": 0, "Ti": 0, "nitrogen": 23}, "nominal_atomic_percent": {"Al": 20.73, "Si": 18.39, "O": 46.88, "N": 14.0}, "method": "One small cell of this glass, which a learned potential quenched from the melt. r²SCAN in the DFT code relaxed the atoms without spin, in a cell whose volume the potential had set, and HSE06 was run on the result. A gap lies between a cell's highest filled and lowest empty levels at Γ, so tail and defect states count. The formation energy is from the elements' crystals and O₂ and N₂ molecules, with no correction. The quench is many orders of magnitude faster than any real melt's, and the glass has no hydrogen or pores, so a deposited film may be denser or lighter. This composition may crystallise, unmix or lose nitrogen when it is really melted.", "check_against_measurements": "None of these values has been checked against measurements.", "atoms_in_the_cell": {"Al": 17, "N": 11, "O": 37, "Si": 14}, "shows_crystalline_order": false, "formation_energy_ev_per_atom": -2.526, "r2scan_gap_ev": 3.074, "hse06_gap_ev": 3.999, "relaxation": {"converged": true, "steps": 5, "energy_change_ev": -0.088, "largest_force_left_ev_per_angstrom": 0.04}, "structure_from_the_learned_potential": {"cubic_cell_side_angstrom": 9.869, "positions_angstrom": {"Al": [[7.618, 1.662, 0.998], [5.243, 3.585, 0.633], [3.403, 0.897, 4.133], [8.98, 6.497, 0.087], [1.604, 1.154, 1.76], [4.958, 9.823, 7.258], [1.486, 8.449, 2.84], [2.43, 3.269, 3.471], [0.799, 4.899, 8.139], [8.024, 8.857, 2.945], [2.044, 6.252, 0.603], [1.803, 8.586, 9.552], [6.772, 3.458, 2.865], [5.823, 6.488, 2.398], [7.913, 3.772, 8.486], [8.841, 6.199, 3.221], [0.023, 3.782, 1.051]], "N": [[5.441, 8.884, 8.88], [1.672, 3.171, 7.533], [1.517, 4.676, 9.832], [2.592, 6.615, 4.98], [1.04, 2.204, 0.459], [9.302, 2.995, 5.206], [8.8, 2.317, 7.709], [7.075, 4.431, 6.739], [2.701, 9.14, 4.019], [4.616, 7.027, 3.637], [6.548, 0.784, 6.649]], "O": [[9.164, 5.475, 1.574], [1.809, 9.348, 1.27], [4.394, 8.559, 6.16], [6.109, 3.929, 8.968], [8.302, 2.417, 2.618], [8.986, 5.208, 8.693], [5.416, 6.984, 0.793], [6.064, 2.324, 1.546], [2.845, 2.515, 5.07], [7.7, 4.732, 3.893], [4.281, 3.942, 6.887], [7.86, 7.763, 9.681], [2.983, 1.818, 2.66], [9.85, 5.991, 4.634], [8.342, 3.167, 0.3], [0.49, 1.026, 3.178], [5.84, 4.716, 1.965], [3.153, 7.337, 9.514], [6.674, 2.68, 4.599], [7.65, 0.139, 4.194], [9.627, 8.073, 2.887], [5.075, 0.786, 4.348], [0.694, 7.26, 0.023], [0.583, 8.263, 5.787], [7.351, 7.196, 2.926], [7.413, 0.706, 9.234], [2.169, 6.769, 2.29], [1.126, 6.139, 7.09], [1.602, 9.34, 8.075], [3.712, 3.139, 9.794], [0.834, 0.971, 6.133], [3.8, 1.316, 7.233], [5.113, 6.143, 8.106], [0.739, 3.555, 2.905], [7.328, 9.68, 1.48], [8.891, 9.471, 7.445], [3.352, 4.606, 3.064]], "Si": [[2.134, 3.103, 9.466], [0.226, 2.382, 6.651], [7.91, 0.882, 7.634], [5.591, 4.678, 7.538], [7.737, 3.852, 5.313], [9.605, 2.386, 3.611], [3.221, 2.706, 6.705], [3.715, 8.002, 4.811], [3.19, 6.133, 3.485], [1.027, 6.709, 5.607], [6.52, 0.992, 4.964], [6.905, 9.035, 9.805], [0.549, 9.419, 6.88], [4.814, 7.324, 9.221]]}}, "structure_relaxed_by_dft": {"cubic_cell_side_angstrom": 9.869, "positions_angstrom": {"Al": [[7.613, 1.651, 1.008], [5.257, 3.594, 0.641], [3.427, 0.893, 4.109], [8.972, 6.496, 0.083], [1.607, 1.148, 1.761], [4.956, 9.821, 7.262], [1.486, 8.455, 2.854], [2.446, 3.281, 3.46], [0.839, 4.929, 8.146], [8.027, 8.852, 2.966], [2.038, 6.265, 0.612], [1.777, 8.595, 9.541], [6.782, 3.446, 2.874], [5.806, 6.485, 2.416], [7.916, 3.778, 8.486], [8.83, 6.2, 3.223], [0.03, 3.784, 1.05]], "N": [[5.43, 8.878, 8.905], [1.668, 3.195, 7.53], [1.535, 4.68, 9.843], [2.564, 6.634, 4.962], [1.053, 2.206, 0.465], [9.308, 2.997, 5.208], [8.794, 2.318, 7.701], [7.092, 4.44, 6.74], [2.722, 9.145, 4.018], [4.616, 7.023, 3.656], [6.54, 0.782, 6.661]], "O": [[9.16, 5.47, 1.571], [1.798, 9.348, 1.268], [4.382, 8.552, 6.187], [6.125, 3.959, 8.972], [8.313, 2.416, 2.619], [9.012, 5.192, 8.697], [5.366, 6.891, 0.785], [6.067, 2.319, 1.552], [2.869, 2.543, 5.062], [7.69, 4.729, 3.888], [4.3, 3.944, 6.883], [7.832, 7.751, 9.69], [2.991, 1.825, 2.649], [9.825, 5.968, 4.636], [8.338, 3.154, 0.303], [0.492, 1.009, 3.18], [5.839, 4.698, 1.999], [3.136, 7.35, 9.499], [6.685, 2.678, 4.605], [7.672, 0.145, 4.212], [9.627, 8.061, 2.892], [5.093, 0.758, 4.356], [0.682, 7.261, 0.022], [0.556, 8.274, 5.745], [7.344, 7.198, 2.914], [7.42, 0.695, 9.235], [2.173, 6.781, 2.288], [1.108, 6.162, 7.081], [1.603, 9.309, 8.042], [3.731, 3.131, 9.786], [0.83, 0.98, 6.142], [3.784, 1.324, 7.221], [5.091, 6.156, 8.076], [0.75, 3.535, 2.909], [7.328, 9.676, 1.486], [8.896, 9.479, 7.438], [3.339, 4.624, 3.01]], "Si": [[2.151, 3.111, 9.492], [0.23, 2.384, 6.66], [7.909, 0.882, 7.633], [5.602, 4.691, 7.535], [7.739, 3.86, 5.309], [9.616, 2.374, 3.612], [3.227, 2.727, 6.703], [3.711, 8.004, 4.831], [3.195, 6.137, 3.488], [1.003, 6.717, 5.594], [6.529, 0.992, 4.977], [6.899, 9.041, 9.805], [0.541, 9.415, 6.853], [4.801, 7.308, 9.221]]}}, "run_times": ["a learned potential's quench at 7 K/ps in LAMMPS, 4 melts to a run, 4 runs (399 to 401 atoms): 3,459 to 3,627 s each on 4 vCPUs (Intel Xeon).", "a learned potential's quench of 6 small cells in LAMMPS (79 atoms): 281 s on 4 vCPUs (AMD EPYC).", "r²SCAN relaxation, 6 runs (79 to 82 atoms): 13 to 63 s each on 16 vCPUs (AMD EPYC).", "r²SCAN single point, 6 runs (79 to 82 atoms): 5 to 13 s each on 16 vCPUs (AMD EPYC, Intel Xeon).", "HSE06 single point, 6 runs (79 to 82 atoms): 11 to 34 s each on 16 vCPUs (AMD EPYC, Intel Xeon)."]}